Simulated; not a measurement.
{"property": "nucleation of a metal on a surface: a small cluster, flat against heaped", "metal": "Ta", "atoms": 6, "substrate": "α-cristobalite SiO₂(101) with 2.4 OSiMe₃ and 2.4 OH per nm²", "series": ["Ta clusters on α-cristobalite SiO₂(101) with 2.4 OSiMe₃ and 2.4 OH per nm², by the number of atoms", "Clusters of 6 atoms on α-cristobalite SiO₂(101) with 2.4 OSiMe₃ and 2.4 OH per nm², by the metal", "Clusters of 6 Ta atoms, by the substrate"], "slab": "The slab was cut from the bulk crystal, with two sheets of tetrahedra. Its lowest layers are held at the bulk's places, and their cut bonds are capped with H. Its top was annealed with the learned potential PET-MAD-S 1.6, and r²SCAN+rVV10 then chose among several forms. SiMe₃ took the place of H in half of the silanols. Its cell has 160 atoms. The groups are crowded, and this is one of several ways to place them.", "method": "Plane-wave PAW DFT, with a dipole correction, a 2×2 k-mesh and 0.03 eV of Gaussian smearing, from which the energies are extrapolated to none. r²SCAN+rVV10 (cutoff 570 eV) chose the structures. PBEsol (510 eV) and rev-vdW-DF2 (510 eV) relaxed those again wherever they give a value, with no wider search. All are on r²SCAN+rVV10's lattice. HSE06+D3(BJ) (510 eV) gives single points on r²SCAN+rVV10's structures. In the DFT code each final energy had a search for lower electronic states with collinear spins, which doesn't try every magnetic order. There is no spin–orbit, zero-point or thermal term, and no vibrations were calculated. The free atom is in each method's lowest state, which needn't be the real atom's.", "search": "The learned potentials PET-MAD-S v1.6.0 and PET-OMat-S v1.0.0 (with D3) and a third one relaxed 634 random, grown and altered starts, some of them as deep as the lone adatom, and any that split or came within 4.3 Å of its periodic image was dropped. r²SCAN+rVV10 at 450 eV on a 1×1 k-mesh shifted off Γ began to relax 32 of their low structures, and went on with 14, of which 5 had the full settings. A potential also chose some of the relaxations' steps, but every structure here ends on DFT's own forces (at most 0.06 eV/Å, or 0.08 in the other relaxed methods).", "definitions": "A cluster is heaped if an atom sits on top of others, or stands over 1.2 Å above one and clearly further from the slab, so an upright one counts. Any other is called flat, and can be tilted, puckered or even three-dimensional. Either may be a saddle. One under which a bond of the slab has parted counts apart, as reacted. Reactions, alloying and defects weren't searched for. But for their difference, the energies are of the lower of flat and heaped, and a positive binding is a gain.", "known_errors": "This method missed our own marks against measurements. In r²SCAN+rVV10, dimers' binding on metals had a median error of 47% (0.09 eV; always guessing the measured median gives 34%), too strong in 6 of 14, with the right sign in 10 of 11 changes over 0.1 eV. Lone atoms' binding, nearly all on metals, had a median error of 26% (0.53 eV; always guessing the measured median gives 15%), too strong in 21 of 26, with the right sign in 48 of 62 changes over 0.1 eV. Whether the flat cluster of six is the lower gave the observed wetting in 50 of 59 pairs, and wrongly said 'wets' in 9 and 'does not wet' in 0, while guessing that metals alone are wetted gets 50. No nitride, silica or passivated face was among these. A search of twice the effort from another seed, on 25 random pairs of this sort, ended over 0.1 eV lower for 8 of 129 structures and as much higher for 1 (by at most 1.2 eV, or 11% of that one's binding against free atoms). It found 6 forms that the first hadn't, and missed 3. With a denser mesh (and a metal one layer thicker) or a wider sheet, the binding per atom of 12 clusters of four against free atoms moved by at most 0.09 eV (2%). Heaped less flat moved by at most 0.11 eV (10% of its mean size), but for one case whose new search missed the lowest heap, by 2.0 eV.", "doubts": ["Some of these results are doubtful; see the notes after them."], "energies_eV": {"binding per atom, against lone adatoms": {"r²SCAN+rVV10": 4.29, "PBEsol": 4.98, "rev-vdW-DF2": 4.59, "HSE06+D3(BJ)": 4.08}, "binding of the last atom, against a lone adatom": {"r²SCAN+rVV10": 5.31, "PBEsol": 6.03, "rev-vdW-DF2": 5.25}, "energy per atom over the bulk metal": {"r²SCAN+rVV10": 3.18, "PBEsol": 3.11, "rev-vdW-DF2": 3.0}, "binding per atom, against free atoms": {"r²SCAN+rVV10": 5.12, "PBEsol": 5.83, "rev-vdW-DF2": 5.25, "HSE06+D3(BJ)": 4.94}, "binding against two clusters, of 4 and 2 atoms": {"r²SCAN+rVV10": 6.58, "rev-vdW-DF2": 6.44, "HSE06+D3(BJ)": 6.76}, "binding against two clusters, of 3 and 3 atoms": {"r²SCAN+rVV10": 7.02, "rev-vdW-DF2": 7.05}}, "agreement_on_the_sign": {"binding per atom, against lone adatoms": "all 4 methods agree"}, "forms_not_found": {"flat": "Of the flat structures that r²SCAN+rVV10 followed, 2 became heaped and 5 reacted with the surface."}, "reacted_over_the_lowest_intact_in_r²SCAN+rVV10_eV": -5.91, "structures_in_r²SCAN+rVV10": {"surface_cell_ang": [[12.86, 0.0], [-2.05, 12.69]], "heaped": {"shape": "three-dimensional", "raised_atoms": 3, "distances_between_neighbours_ang": [2.54, 2.54, 2.57, 2.57, 2.61, 2.62, 2.62, 2.65, 2.68, 2.71, 2.83, 3.15, 3.35], "each_atom's_nearest_in_the_slab_ang": ["O 2.22, O 2.42", "O 2.11", "O 2.48, O 2.61", "H 2.30, H 2.45, C 2.65", "H 2.81", "H 2.60, H 2.87"], "heights_over_the_clean_slab's_highest_atom_but_H_ang": [-2.67, -1.91, -2.34, -0.87, 0.19, 0.03], "largest_move_of_a_slab_atom_but_H_ang": 2.64, "bader_charge_e": 1.43, "atoms'_Hirshfeld_moments_muB": [0.7, -0.1, -0.5, 0.1, 0.4, -0.5], "moment_of_the_cell_muB": 0.0, "highest_filled_and_lowest_empty_level_on_the_mesh_from_the_vacuum_eV": [-2.66, -2.08], "binding_within_the_cluster_lifted_off_and_frozen_eV": 28.06, "binding_of_that_frozen_cluster_to_the_slab_eV": 2.68, "distance_to_its_periodic_image_ang": 9.5, "atoms_from_its_middle_ang": ["Ta 1.58 -0.45 -1.41", "Ta -0.02 1.46 -0.65", "Ta -1.75 -0.35 -1.08", "Ta 0.01 -1.52 0.39", "Ta -1.24 0.47 1.45", "Ta 1.43 0.39 1.29"], "nearest_slab_atoms_ang": ["O -0.07 2.66 -2.39", "O 1.38 -0.46 -3.62", "H -0.89 -2.97 1.92", "O 3.61 -1.50 -2.22", "H 0.50 -3.80 1.12", "O -2.89 0.10 -3.24", "H 2.05 2.71 0.27", "O -4.31 -0.74 -1.40", "Si 0.62 1.16 -3.22", "C -0.57 -3.90 1.40", "H -3.79 -0.68 1.76", "H 4.26 -1.31 -1.52", "H 4.19 1.19 1.40", "H 0.26 3.50 -2.75", "H -3.75 1.91 -0.38", "O 0.70 -2.98 -3.15", "Si 1.33 -1.95 -4.23", "H 2.53 -3.51 0.14", "H -3.15 -2.60 0.76", "Si -4.35 -0.59 -3.03", "H 1.34 -4.26 -0.94", "O -0.98 -4.18 -1.45"]}, "reacted": {"shape": "three-dimensional", "distances_between_neighbours_ang": [2.37, 2.48, 2.59, 2.64, 2.72, 2.74, 2.77, 2.82, 2.91, 2.92, 3.54], "each_atom's_nearest_in_the_slab_ang": ["H 1.98, H 1.98, O 1.98", "H 1.87, H 2.00", "H 1.88, C 2.21, O 2.42", "C 2.21, O 2.29", "H 1.77, H 1.83, O 1.97", "H 1.90, H 1.93, C 2.13"], "heights_over_the_clean_slab's_highest_atom_but_H_ang": [-1.71, -1.2, -2.54, -2.09, -1.73, 0.2], "slab_bonds_parted": {"C–H": 3, "H–O": 2}, "largest_move_of_a_slab_atom_but_H_ang": 1.27, "bader_charge_e": 5.83, "atoms'_Hirshfeld_moments_muB": [0.0, 0.0, 0.0, 0.0, 0.0, 0.0], "moment_of_the_cell_muB": 0.0, "highest_filled_and_lowest_empty_level_on_the_mesh_from_the_vacuum_eV": [-3.58, -2.53], "distance_to_its_periodic_image_ang": 8.7, "atoms_from_its_middle_ang": ["Ta 0.90 0.84 -0.20", "Ta -1.32 2.18 0.31", "Ta -1.54 -0.02 -1.03", "Ta 0.39 -1.90 -0.58", "Ta 2.79 -1.38 -0.22", "Ta -1.22 0.27 1.71"], "nearest_slab_atoms_ang": ["H 2.87 -2.40 1.23", "H 2.73 0.34 0.38", "H -1.83 1.79 -1.45", "H -1.19 2.08 2.31", "H 0.71 0.33 1.70", "O 4.02 -1.90 -1.66", "O 1.42 1.57 -1.97", "C -2.69 -0.85 0.66", "C -0.27 -3.21 1.09", "O 0.41 -2.76 -2.70", "O -3.17 0.21 -2.80", "H 2.12 2.39 1.23", "O -0.77 0.53 -3.42", "H -2.56 -1.92 0.90", "H 0.58 -3.65 1.60", "H 2.43 -4.12 0.39", "H -0.85 -2.67 1.85", "H 2.13 3.52 -0.18", "H 0.16 4.45 1.51", "O -1.10 -4.44 -1.35", "C 2.68 3.19 0.71", "H -4.20 1.72 -0.68", "Si 0.86 0.87 -3.29", "Si -2.24 1.11 -3.83", "H 1.26 -4.95 -0.66", "Si -0.90 -3.79 -2.79", "Si -4.44 -0.60 0.20", "H 2.82 -4.42 -1.31", "Si -1.36 -4.50 0.32", "H 5.30 0.45 1.08", "O -2.90 4.35 -1.75"]}}, "states_in_HSE06+D3(BJ)": {"heaped": {"moment_of_the_cell_muB": 0.0, "highest_filled_and_lowest_empty_level_on_the_mesh_from_the_vacuum_eV": [-2.79, -1.81]}, "clean slab": {"band_edges_from_the_vacuum_on_a_2x2_mesh_through_Gamma_eV": [-7.51, -0.78]}}, "lone_adatom": {"binding_against_the_free_atom_eV": {"r²SCAN+rVV10": 0.84, "PBEsol": 0.85, "rev-vdW-DF2": 0.66, "HSE06+D3(BJ)": 0.86}, "in_r²SCAN+rVV10": {"each_atom's_nearest_in_the_slab_ang": ["O 2.26"], "heights_over_the_clean_slab's_highest_atom_but_H_ang": [-1.78], "largest_move_of_a_slab_atom_but_H_ang": 0.27, "bader_charge_e": 0.21, "atoms'_Hirshfeld_moments_muB": [2.8], "moment_of_the_cell_muB": 3.0, "highest_filled_and_lowest_empty_level_on_the_mesh_from_the_vacuum_eV": [-3.28, -2.06]}}, "free_atom's_unpaired_electrons": {"r²SCAN+rVV10": 3.0, "PBEsol": 3.0, "rev-vdW-DF2": 3.0, "HSE06+D3(BJ)": 3.0}, "bulk_metal_cohesive_energy_eV": {"r²SCAN+rVV10": 8.3, "PBEsol": 8.93, "rev-vdW-DF2": 8.26}, "clean_slab_in_r²SCAN+rVV10": {"band_edges_from_the_vacuum_on_a_2x2_mesh_through_Gamma_eV": [-6.86, -0.93]}, "other_runs": "Those of the lone adatom, the clean slab and the other references are in this pair's record of two atoms, and each smaller cluster's in its own.", "notes_on_the_results": {"doubts": ["The lone adatom lies 1.8 Å below the slab's highest atom but H, and so in the surface or a hollow of it.", "Under the flat cluster of 5, a slab atom over 4.5 Å away moved by 2.2 Å, so its energy may include a change of the surface itself.", "An atom of the flat cluster of 5 lies 2.9 Å below the slab's highest atom but H, and so in the surface or a hollow of it.", "Under the heaped cluster of 5, a slab atom over 4.5 Å away moved by 1.6 Å, so its energy may include a change of the surface itself.", "An atom of the heaped cluster of 5 lies 2.7 Å below the slab's highest atom but H, and so in the surface or a hollow of it.", "Under the heaped cluster, a slab atom over 4.5 Å away moved by 0.6 Å, so its energy may include a change of the surface itself.", "An atom of the heaped cluster lies 2.7 Å below the slab's highest atom but H, and so in the surface or a hollow of it.", "With 1, 2, 3, 4, 5 and 6 Ta a reacted structure lies lower in r²SCAN+rVV10, so the intact ones that the energies use are only metastable."]}, "run_times": ["relaxations with a learned potential, and not DFT, 4 runs (166 atoms): 1 to 74 s each on one shared H100.", "search for a cluster's structures on the learned potential PET-MAD-S v1.6.0 (166 atoms): 2,138 s on 8 vCPUs (Intel Xeon).", "search for a cluster's structures on the learned potential PET-OMat-S v1.0.0 (166 atoms): 2,645 s on 8 vCPUs (AMD EPYC).", "r²SCAN+rVV10 points of a first look at a cluster (first steps chosen on PET-MAD-S v1.6.0, corrected to them), in the DFT code, 9 runs (166 atoms): 34 to 53 s each on one H100.", "r²SCAN+rVV10 points of a first look at a cluster (first steps chosen on PET-OMat-S v1.0.0, corrected to them), in the DFT code, 17 runs (166 atoms): 29 to 43 s each on one H100.", "r²SCAN+rVV10 points of a first look at a cluster, in the DFT code, 6 runs (166 atoms): 18 to 20 s each on one H100.", "r²SCAN+rVV10 points that relax a cluster (first steps chosen on PET-MAD-S v1.6.0, corrected to them), in the DFT code, 4 runs (166 atoms): 34 to 120 s each on one H100.", "r²SCAN+rVV10 points that relax a cluster, in the DFT code, 3 runs (166 atoms): 31 to 77 s each on one H100.", "r²SCAN+rVV10 points that relax a cluster, with the search for lower states, in the DFT code, 2 runs (166 atoms): 47 to 52 s each on one H100.", "r²SCAN+rVV10 points that relax a cluster, with the search for lower states (first steps chosen on PET-MAD-S v1.6.0, corrected to them), in the DFT code (166 atoms): 78 s on one H100.", "search for a cluster's structures at the lone adatom's depth, on the learned potential PET-MAD-S v1.6.0, 3 runs (166 atoms): 657 to 1,084 s each on 16 vCPUs (AMD EPYC).", "search for a cluster's structures at the lone adatom's depth, on the learned potential PET-OMat-S v1.0.0, 3 runs (166 atoms): 763 to 895 s each on 16 vCPUs (AMD EPYC, Intel Xeon).", "r²SCAN+rVV10 points that relax a cluster (first steps chosen on PET-OMat-S v1.0.0, corrected to them), in the DFT code, 7 runs (166 atoms): 37 to 127 s each on one H100.", "r²SCAN+rVV10 points that relax a cluster, with the search for lower states (first steps chosen on PET-OMat-S v1.0.0, corrected to them), in the DFT code, 2 runs (166 atoms): 51 to 172 s each on one H100.", "PBEsol points that relax a cluster, with the search for lower states (first steps chosen on PET-OMat-S v1.0.0, corrected to them), in the DFT code (166 atoms): 83 s on one H100.", "rev-vdW-DF2 points that relax a cluster, with the search for lower states (first steps chosen on PET-OMat-S v1.0.0, corrected to them), in the DFT code (166 atoms): 137 s on one H100.", "rev-vdW-DF2 points that relax a cluster, with the search for lower states, in the DFT code (166 atoms): 26 s on one H100.", "HSE06+D3(BJ) single point of a cluster on its slab, with the search for lower states, in the DFT code (166 atoms): 217 s on one H100.", "r²SCAN+rVV10 single points of a cluster lifted off its slab, with the search for lower states, in the DFT code (6 atoms): 17 s on one H100."]}